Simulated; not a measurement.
{"series": "Pairs of an interstitial H with a defect on a site of Hf in zircon-type HfSiO4, at the charge -1", "what_changes": "the partner", "about": "These values are gathered from the members' own records, and the series may have further members that aren't given here. A pair of members is compared in the methods that have both. The methods disagree on it if two put it in opposite orders, each by more than any stated margin, and it's otherwise too close to tell if one is within that margin. Signs are counted likewise. A percentage is null where the mean size is within the margin. Agreement between methods doesn't show that they're right.", "quantities": [{"quantity": "the relaxation volume with the Fermi level tied to the valence band's edge, in Å³", "methods_and_checks": ["Plane-wave PAW DFT, from supercells' stresses, with each method on its own lattice. Against measurements, and as a share of their mean size, HSE06 missed the volumes of 12 dopants in Si, Ge, GaAs and diamond by 20% on average, the pressure shifts of 16 levels in Si, Ge, GaAs and InP by 19%, and the traceless dipoles of 6 defects in Si and diamond by 26%, with every clear sign right. Most of those levels' shifts are largely the band's own. No other host was checked, and so no oxide or nitride."], "members": [{"member": "Si on a site of Hf", "HSE06": 9.2, "DD-r²SCAN": 8.7, "r²SCAN": 9.0}, {"member": "a vacancy of Hf", "HSE06": 5.2, "DD-r²SCAN": 3.9, "r²SCAN": 4.0}], "agreement": {"margin": 0.7, "all methods": {"on_each_member's_sign": {"agree": 2, "disagree": 0}, "on_each_pair's_order": {"agree": 1, "disagree": 0}}, "DD-r²SCAN against HSE06": {"on_each_member's_sign": {"agree": 2, "disagree": 0}, "on_each_pair's_order": {"agree": 1, "disagree": 0}, "mean_difference": -0.9, "mean_absolute_difference_as_percent_of_the_mean_size": 12.5, "mean_absolute_difference_in_changes_between_members_as_percent_of_their_mean_size": 20.0}, "r²SCAN against HSE06": {"on_each_member's_sign": {"agree": 2, "disagree": 0}, "on_each_pair's_order": {"agree": 1, "disagree": 0}, "mean_difference": -0.7, "mean_absolute_difference_as_percent_of_the_mean_size": 9.7, "mean_absolute_difference_in_changes_between_members_as_percent_of_their_mean_size": 25.0}}}]}